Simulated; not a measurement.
{"formula": "Pm(OH)3", "space_group": "P6_3/m", "property": "effective masses", "method": {"name": "r²SCAN without spin–orbit coupling or phonons, as the bare bands' conductivity masses, averaged over each edge's carriers at 300 K", "program": "Our DFT code and BoltzTraP2 26.3.1", "known_error": "We have no test with 4f electrons in the core, and in our tests against HSE06 with spin–orbit coupling, r²SCAN's mean masses were 8% off for the electrons of 12 semiconductors and 13% off for the holes of nine, which were mostly too light."}, "notes": ["A carrier's mass is the harmonic mean over directions.", "The distance to the next band is the least at one k-point, among the states within 0.1 eV of the edge.", "Real 4f levels, which are left out, can lie within the gap, and then take the place of a band edge.", "The remaining notes are on the crystal's structure and ground state.", "Pm is calculated as trivalent, with its 4f electrons held in the core, so their moment and levels are left out. Its PAW file is pslibrary's, regenerated with an added f projector that was set by agreement with VASP.", "The gap in r²SCAN is usually too narrow, but the 4f levels that are left out, above all Pr's and Tb's, can really lie inside a wide gap, and make the real one narrower still."], "caution": "The crystal's structure or ground state is in some doubt; see the notes after the results.", "structure": {"cell": {"a": 6.404, "c": 3.687}, "sites": [["Pm", "2c", "1/3", "2/3", 0.25], ["O", "6h", 0.3931, 0.0822, 0.25], ["H", "6h", 0.2754, 0.1337, 0.25]], "relaxed_in": "r²SCAN", "starting_structure": "a guess, made by putting other elements into another crystal's structure, and relaxing or resizing it with learned potentials"}, "values": {"electron_mass_mₑ": 0.61, "electron_masses_by_direction_mₑ": {"in the ab plane": 0.63, "along c": 0.56}, "electron_density_of_states_mass_mₑ": 0.59, "effective_density_of_conduction_states_at_300_K_per_cm3": 1.1e+19, "conduction_bottom_at": "Γ", "distance_to_the_next_conduction_band_eV": 1.6, "hole_mass_mₑ": 1.3, "hole_masses_by_direction_mₑ": {"in the ab plane": 2.4, "along c": 0.7}, "hole_density_of_states_mass_mₑ": 1.5, "effective_density_of_valence_states_at_300_K_per_cm3": 4.5e+19, "valence_top_at": "Γ", "distance_to_the_next_valence_band_eV": 0.61}, "ground_state": {"method": "r²SCAN", "program": "our DFT code", "energy_above_hull_meV_per_atom": 0, "magnetic_order_without_4f_moments": "none"}, "notes_on_the_results": {"notes": ["The remaining notes are on the crystal's structure and ground state.", "Learned potentials relaxed some other structures of this formula and put them higher, and DFT didn't calculate them, so one may still be lower."]}, "run_times": {"this_property": ["Our DFT code, r²SCAN single point with band energies, 2 runs (14 atoms, 96 k-points): 8 s (bands at 54 k-points) and 14 s (bands at 56 k-points) on 4 vCPUs (Intel Xeon).", "Our DFT code, r²SCAN single point with band energies, 3 runs (14 atoms, 96 k-points): from 3 s to 8 s (both of those: bands at 320 k-points) on 16 vCPUs, summing to 17 s.", "BoltzTraP2, band interpolation and Boltzmann transport (14 atoms, 2 bands, 242 irreducible k-points): 5 s on 4 vCPUs (AMD EPYC).", "Together these used 6.3 vCPU-minutes."]}}